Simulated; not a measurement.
{"formula": "NaReF8", "space_group": "P4/nmm", "property": "Bader charges", "method": {"name": "r²SCAN, with Bader's analysis of the density", "program": "our DFT code", "known_error": "In our tests on over 100 crystals, our DFT code's and VASP's mean charges of an element differed by 0.01 e in the median, and by about 0.3 e at most, in perchlorates, where our DFT code's match a calculation with all the electrons."}, "notes": ["A Bader charge is not an oxidation state: in a salt it's usually smaller, and in an alloy it also counts how the atoms share the space.", "Our own script averages the atoms' charges, and gives any maximum of the density on a bond between two like atoms of a non-metal or metalloid to those atoms.", "The values leave out spin–orbit coupling.", "The remaining notes are on the crystal's structure and ground state.", "The gap of a halide in r²SCAN is typically 25 to 35% too narrow, by our tests."], "structure": {"origin_choice": 2, "cell": {"a": 7.096, "c": 4.804}, "sites": [["Na", "2a", 0.75, 0.25, 0], ["Re", "2c", 0.25, 0.25, 0.4062], ["F", "8i", 0.25, 0.0241, 0.6149], ["F", "8j", 0.0921, 0.0921, 0.1872]], "relaxed_in": "r²SCAN", "starting_structure": "a guess, made by putting other elements into another crystal's structure, and relaxing or resizing it with learned potentials"}, "values": {"mean_charges_e": {"Na": 0.95, "Re": 3.54, "F": -0.56}, "mean_basin_volumes_Å3": {"Na": 10.5, "Re": 7.5, "F": 12.8}}, "ground_state": {"method": "r²SCAN", "program": "our DFT code", "energy_above_hull_meV_per_atom": 4, "magnetic_order": "none"}, "run_times": {"this_property": ["Our DFT code, r²SCAN single point with Bader charges (20 atoms, 160 k-points): 58 s on 4 vCPUs (Intel Xeon)."]}}